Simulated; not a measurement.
{"material": "P2₁/c Ca₃WO₆(010) on Pnnm OsSb₂(110)", "family": "junctions of semiconductors and insulators", "design": {"substrate": "OsSb2", "film": "Ca3WO6", "fit": 1}, "method": "One abrupt interface between two stoichiometric slabs in vacuum, at 0 K, with the film strained to the substrate. Indices are on the axes of each space group's standard setting. Each crystal was relaxed beforehand in r²SCAN+rVV10 in VASP. The learned potential PET-MAD ranked its faces and endings, and with D3 chose the arrangement, and but for magnetic metals and some other magnets set the film's thinning and inner displacements and each slab's far face, which DFT holds as they are. r²SCAN+rVV10 in our DFT code (PAW, 480 eV, dipole correction) relaxed up to 6 Å on each side of the interface, and the same atoms of each slab alone, for up to three pairs of endings. The values are those of the pair with the highest work of separation less the cost of its two cuts, which is the potential's less what the bare slabs gain in DFT. Band edges are those of the unstrained bulk crystals in HSE06, plus any spin–orbit shift from r²SCAN in VASP, lined up by the atoms' potentials in each slab's middle, and followed to the interface along any field there.", "check_against_measurements": {"summary": "The valence offsets were compared with published measurements on 103 pairs, whatever face was measured, and the conduction offsets on 40, many of them derived from measured gaps. They were 0.91 and 0.93 eV off (root mean square). Half of the valence offsets were within 0.38 eV, but 19 missed by over 1 eV, and the worst by 3.9 eV. Sorted afterwards, those with a face that is said to be made neutral by a partly filled plane, or with a warning of a field, did no better than predicting no change, and those with a gap of over 6 eV were about 1.2 eV off. The work and the dipole are unchecked. About a fifth of the library was added after this comparison: most of its magnets, ordered alloys and semimetals, every crystal of over 24 atoms, and those with Pr, Nd or a noble gas.", "properties": {"valence offset": {"bar": "missed, with a mean error in a change of 0.92 eV, against a bar of 0.35 and 1.76 for predicting no change", "least_change_taken_as_resolved": "0.95 eV"}, "conduction offset": {"bar": "missed, with a mean error in a change of 0.70 eV, against a bar of 0.35 and 1.42 for predicting no change", "least_change_taken_as_resolved": "0.95 eV"}}}, "warnings": ["Nothing tests how far the two crystals would react in time, or whether this interface could be grown. Other faces, endings or oxygen contents can give very different values."], "caution": "Some of these results are doubtful; see the notes after them.", "substrate": {"formula": "OsSb2", "space_group": "Pnnm", "lattice_lengths_A": [5.95, 6.703, 3.226], "face": "(110)", "cells_in_the_ending": 1, "outer_planes_before_relaxing": "Sb, Sb at 1.3 Å, Os₂ at 2.0 Å, Sb at 2.8 Å", "on_the_relaxed_bare_face": "each element's outermost atom lies at a depth of 0.0 Å for Sb and 1.6 Å for Os", "hse06_gap_eV": 0.88, "r2scan_rvv10_gap_without_spin_orbit_coupling_eV": 0.51, "spin_orbit_coupling_included": true, "bare_ionisation_energy_eV": 5.15, "bare_electron_affinity_eV": 4.27}, "film": {"formula": "Ca3WO6", "space_group": "P2_1/c", "lattice_lengths_A": [5.518, 5.811, 9.664], "face": "(010)", "cells_in_the_ending": 1, "outer_planes_before_relaxing": "O₂, CaO at 1.0 Å, CaW at 1.3 Å, CaO at 1.6 Å", "on_the_relaxed_bare_face": "each element's outermost atom lies at a depth of 0.0 Å for O, 0.7 Å for Ca and 1.2 Å for W", "note": "The lattice lengths are the unstrained crystal's, and the bare levels the strained film's.", "hse06_gap_eV": 4.62, "r2scan_rvv10_gap_without_spin_orbit_coupling_eV": 3.63, "spin_orbit_coupling_included": true, "bare_ionisation_energy_eV": 7.41, "bare_electron_affinity_eV": 2.79}, "fit": "2 cells of Ca₃WO₆(010) on 3 of OsSb₂(110), with [001] along [1-11], in 86.7 Å² and 230 atoms; the film is strained by +0.2% and −1.6% in the plane and +0.6% along its normal", "values": {"valence_offset_eV": -2.71, "conduction_offset_eV": 1.02, "work_of_separation_J_per_m2": 0.85, "shortest_distance_across_A": 2.02, "interface_dipole_eV": -0.46, "alignment": "straddling (type I), with the lower conduction edge in OsSb₂ and the higher valence edge in OsSb₂"}, "standard_errors": {}, "definitions": {"valence_offset_eV": "The film's valence edge less the substrate's.", "conduction_offset_eV": "The film's conduction edge less the substrate's.", "work_of_separation_J_per_m2": "The energy to part the interface into two relaxed slabs, with the film still strained.", "shortest_distance_across_A": "The shortest distance between an atom of the substrate and one of the film.", "interface_dipole_eV": "How far joining raises the film's levels against the substrate's, from where a common vacuum level puts them."}, "search": ["the learned potential PET-MAD, with D3's dispersion, relaxed 32 placings of 2 pairs of endings, and has a work of separation of 0.82 J/m² for this one", "OsSb₂ ends, before relaxing and in one cell of its face, in Sb, Sb at 1.3 Å, Os₂ at 2.0 Å, Sb at 2.8 Å", "Ca₃WO₆ ends, before relaxing and in one cell of its face, in O₂, CaO at 1.0 Å, CaW at 1.3 Å, CaO at 1.6 Å"], "other_endings": ["in the same DFT with Ca₃WO₆ ending in O, O at 0.6 Å, CaO at 1.3 Å, CaW at 1.6 Å (the cut goes through a plane of O₂, and leaves it partly filled, with O), which ranks 0.07 J/m² behind: valence offset −2.90 eV, conduction offset +0.83 eV, dipole −0.62 eV and work of separation 0.82 J/m², with a bare ionisation energy of 7.44 eV for Ca₃WO₆ and O–Sb nearest across (its joined cell's furthest atom, of Sb, moved 1.26 Å; less sure, for next to no gap in the joined cell, states deep in a bare slab's gap and a rearranged joined cell)"], "bonding": "shortest distance across 2.02 Å (O–Sb, the film's atom first); contacts within 1.17 times their covalent radii and 0.7 Å of both atoms' shortest: O–Sb 2.3 per nm² at 2.02–2.10 Å, W–Sb 1.2 per nm² at 3.00 Å, Ca–Sb 3.5 per nm² at 3.07–3.42 Å", "structure": {"cell_A": [[3.226, 8.963, 0.0], [-9.677, 0.0, 0.0], [0.0, 0.0, 56.0]], "symbols": "Sb Sb Os Os Sb Sb Sb Sb Os Os Sb Sb Sb Sb Os Os Sb Sb Sb Sb Os Os Sb Sb Sb Sb Os Os Sb Sb Sb Sb Os Os Sb Sb Sb Sb Os Os Sb Sb Sb Sb Os Os Sb Sb Sb Sb Os Os Sb Sb Sb Sb Os Os Sb Sb Sb Sb Os Os Sb Sb Sb Sb Os Os Sb Sb Sb Sb Os Os Sb Sb Sb Sb Os Os Sb Sb Sb Sb Os Os Sb Sb O O Ca O Ca W O Ca O O O O Ca O Ca W O Ca O O O O Ca O Ca W O Ca O O O O Ca O Ca W O Ca O O O O Ca O Ca W O Ca O O O O Ca O Ca W O Ca O O O O Ca O Ca W O Ca O O O O Ca O Ca W O Ca O O O O Ca O Ca W O Ca O O O O Ca O Ca W O Ca O O O O Ca O Ca W O Ca O O O O Ca O Ca W O Ca O O O O Ca O Ca W O Ca O O O O Ca O Ca W O Ca O O", "substrate_atoms": 90, "positions_from_the_learned_potential_A": [[-6.45, 3.89, 6.84], [-4.84, 8.83, 7.79], [-6.45, 6.88, 8.58], [-4.84, 2.43, 8.48], [-4.84, 4.96, 9.4], [-6.45, 1.86, 10.53], [-6.45, 7.96, 10.94], [-4.84, 4.85, 12.21], [-6.45, 2.89, 13.0], [-4.84, 7.37, 13.0], [-4.84, 0.92, 13.79], [-6.45, 6.82, 15.05], [-6.45, 3.97, 15.41], [-4.84, 0.9, 16.66], [-6.45, 7.9, 17.45], [-4.84, 3.42, 17.45], [-4.84, 5.93, 18.24], [-6.45, 2.87, 19.5], [-6.45, 0.02, 19.86], [-4.84, 5.92, 21.11], [-6.45, 3.95, 21.9], [-4.84, 8.43, 21.9], [-4.84, 1.98, 22.69], [-6.45, 7.87, 24.03], [-6.45, 5.0, 24.42], [-4.89, 1.86, 25.43], [-3.25, 8.91, 26.33], [-4.81, 4.34, 26.38], [-4.84, 6.96, 27.43], [-6.37, 2.94, 28.02], [-3.23, 3.89, 6.84], [-1.61, 8.83, 7.79], [-3.23, 6.88, 8.58], [-1.62, 2.43, 8.48], [-1.61, 4.96, 9.4], [-3.23, 1.86, 10.53], [-3.23, 7.96, 10.94], [-1.61, 4.85, 12.21], [-3.23, 2.89, 13.0], [-1.61, 7.37, 13.0], [-1.61, 0.92, 13.79], [-3.23, 6.82, 15.05], [-3.23, 3.97, 15.41], [-1.61, 0.9, 16.66], [-3.23, 7.9, 17.45], [-1.61, 3.42, 17.45], [-1.61, 5.93, 18.24], [-3.23, 2.87, 19.5], [-3.23, 0.02, 19.86], [-1.61, 5.92, 21.11], [-3.23, 3.95, 21.9], [-1.61, 8.43, 21.9], [-1.61, 1.98, 22.69], [-3.23, 7.82, 23.98], [-3.23, 4.97, 24.36], [-1.58, 1.84, 25.41], [-3.24, 0.07, 26.42], [-1.63, 4.35, 26.36], [-1.64, 6.95, 27.09], [-3.19, 2.66, 27.86], [-0.0, 3.89, 6.84], [1.61, 8.83, 7.79], [-0.0, 6.88, 8.58], [-8.07, 2.43, 8.48], [1.61, 4.96, 9.4], [-0.0, 1.86, 10.53], [-0.0, 7.96, 10.94], [1.61, 4.85, 12.21], [-0.0, 2.89, 13.0], [1.61, 7.37, 13.0], [-8.06, 0.92, 13.79], [-0.0, 6.82, 15.05], [-0.0, 3.97, 15.41], [-8.06, 0.9, 16.66], [-0.0, 7.9, 17.45], [-8.06, 3.42, 17.45], [1.61, 5.93, 18.24], [-0.0, 2.87, 19.5], [-0.0, 0.02, 19.86], [1.61, 5.92, 21.11], [-0.0, 3.95, 21.9], [1.61, 8.43, 21.9], [-8.06, 1.98, 22.69], [0.01, 7.86, 24.01], [0.02, 4.99, 24.4], [-8.03, 1.91, 25.47], [-9.64, 0.07, 26.42], [-8.07, 4.38, 26.49], [1.59, 7.06, 27.45], [-0.05, 2.79, 27.93], [1.98, 6.78, 49.16], [-4.33, 8.4, 49.05], [-6.38, 1.53, 48.43], [-4.34, 5.79, 48.67], [-6.5, 5.1, 48.49], [-3.44, 7.24, 47.97], [1.22, 4.03, 48.0], [-6.55, 8.33, 48.13], [-8.51, 1.56, 47.4], [-5.92, 3.23, 46.86], [-4.23, 7.6, 46.39], [-6.9, 6.11, 46.35], [-7.89, 3.91, 45.64], [-3.8, 4.29, 45.71], [-8.17, 0.56, 45.32], [-4.87, 2.75, 45.37], [0.45, 5.7, 45.05], [-5.06, 6.06, 44.89], [-6.07, 3.81, 44.26], [-8.72, 2.35, 44.01], [-7.1, 6.83, 43.72], [-4.49, 8.3, 43.42], [-6.58, 1.69, 42.76], [-4.34, 5.7, 42.72], [-6.48, 5.01, 42.4], [-3.26, 7.25, 42.4], [1.05, 4.32, 42.08], [-6.39, 8.32, 42.05], [-8.47, 1.72, 41.39], [-5.86, 3.18, 41.09], [-4.25, 7.67, 40.79], [-6.86, 6.2, 40.5], [-8.0, 3.84, 39.84], [-3.78, 4.32, 39.8], [-8.1, 0.53, 39.48], [-4.87, 2.77, 39.48], [0.49, 5.7, 39.16], [-4.97, 6.17, 39.12], [-6.1, 3.82, 38.46], [-8.72, 2.35, 38.17], [-7.1, 6.83, 37.87], [-4.49, 8.3, 37.57], [-6.58, 1.69, 36.91], [-4.34, 5.7, 36.88], [-6.48, 5.01, 36.56], [-3.26, 7.25, 36.56], [1.05, 4.32, 36.24], [-6.39, 8.32, 36.2], [-8.47, 1.72, 35.54], [-5.86, 3.18, 35.25], [-4.27, 7.66, 34.94], [-6.91, 6.19, 34.67], [-7.91, 3.94, 34.08], [-3.7, 4.25, 33.85], [-8.12, 0.48, 33.65], [-4.9, 2.76, 33.63], [0.55, 5.72, 33.19], [-5.03, 6.08, 33.39], [-6.07, 3.91, 32.64], [0.69, 2.42, 32.73], [-6.93, 6.98, 32.12], [-4.35, 8.46, 31.57], [-6.23, 1.6, 31.06], [-4.47, 5.96, 31.1], [-6.62, 5.26, 30.61], [-3.04, 7.23, 30.99], [1.06, 4.25, 30.55], [-6.24, 8.53, 30.23], [-8.34, 1.61, 30.21], [-5.67, 3.43, 29.85], [-4.47, 2.3, 49.16], [-1.1, 3.92, 49.05], [0.08, 6.01, 48.43], [-1.12, 1.31, 48.67], [-3.28, 0.61, 48.49], [-0.21, 2.76, 47.97], [-2.01, 8.51, 48.0], [-3.33, 3.85, 48.13], [-2.05, 6.05, 47.4], [0.53, 7.71, 46.86], [-1.01, 3.12, 46.39], [-3.68, 1.63, 46.35], [-1.44, 8.4, 45.64], [2.66, 8.77, 45.71], [-1.72, 5.04, 45.32], [1.58, 7.23, 45.37], [-6.0, 1.21, 45.05], [-1.84, 1.58, 44.89], [0.38, 8.29, 44.26], [-2.27, 6.83, 44.01], [-3.88, 2.35, 43.72], [-1.27, 3.82, 43.42], [-0.13, 6.17, 42.76], [-1.12, 1.22, 42.72], [-3.26, 0.53, 42.4], [-0.03, 2.77, 42.4], [-2.17, 8.8, 42.08], [-3.16, 3.84, 42.05], [-2.02, 6.2, 41.39], [0.59, 7.67, 41.09], [-1.02, 3.19, 40.79], [-3.64, 1.72, 40.5], [-1.55, 8.32, 39.84], [2.67, 8.8, 39.8], [-1.65, 5.01, 39.48], [1.58, 7.25, 39.48], [-5.96, 1.22, 39.16], [-1.74, 1.69, 39.12], [0.35, 8.3, 38.46], [-2.27, 6.83, 38.17], [-3.88, 2.35, 37.87], [-1.27, 3.82, 37.57], [-0.13, 6.17, 36.91], [-1.12, 1.22, 36.88], [-3.26, 0.53, 36.56], [-0.03, 2.77, 36.56], [-2.17, 8.8, 36.24], [-3.16, 3.84, 36.2], [-2.02, 6.2, 35.54], [0.59, 7.67, 35.25], [-1.08, 3.16, 34.97], [-3.68, 1.67, 34.64], [-1.47, 8.43, 34.06], [2.61, 8.86, 34.0], [-1.51, 4.94, 33.7], [1.59, 7.3, 33.59], [-6.02, 1.24, 33.34], [-1.87, 1.64, 33.24], [0.37, 8.31, 32.51], [-2.2, 6.83, 32.53], [-3.97, 2.2, 32.0], [-1.34, 3.86, 31.58], [-0.11, 6.08, 30.95], [-1.15, 1.31, 30.9], [-3.06, 0.31, 30.27], [0.14, 2.74, 31.04], [-2.0, 8.63, 30.35], [-3.46, 4.0, 30.64], [-2.21, 6.04, 29.88], [1.46, 7.29, 29.54]], "relaxed_positions_A": [[-6.45, 3.89, 6.84], [-4.84, 8.83, 7.79], [-6.45, 6.88, 8.58], [-4.84, 2.43, 8.48], [-4.84, 4.96, 9.4], [-6.45, 1.86, 10.53], [-6.45, 7.96, 10.94], [-4.84, 4.85, 12.21], [-6.45, 2.89, 13.0], [-4.84, 7.37, 13.0], [-4.84, 0.92, 13.79], [-6.45, 6.82, 15.05], [-6.45, 3.97, 15.41], [-4.84, 0.9, 16.66], [-6.45, 7.9, 17.45], [-4.84, 3.42, 17.45], [-4.84, 5.93, 18.24], [-6.45, 2.87, 19.5], [-6.45, 0.02, 19.86], [-4.84, 5.92, 21.11], [-6.45, 3.95, 21.9], [-4.84, 8.43, 21.9], [-4.84, 1.98, 22.69], [-6.46, 7.87, 24.02], [-6.46, 5.02, 24.4], [-4.89, 1.89, 25.43], [-3.26, 8.93, 26.31], [-4.81, 4.37, 26.38], [-4.81, 7.01, 27.47], [-6.38, 2.94, 28.01], [-3.23, 3.89, 6.84], [-1.61, 8.83, 7.79], [-3.23, 6.88, 8.58], [-1.62, 2.43, 8.48], [-1.61, 4.96, 9.4], [-3.23, 1.86, 10.53], [-3.23, 7.96, 10.94], [-1.61, 4.85, 12.21], [-3.23, 2.89, 13.0], [-1.61, 7.37, 13.0], [-1.61, 0.92, 13.79], [-3.23, 6.82, 15.05], [-3.23, 3.97, 15.41], [-1.61, 0.9, 16.66], [-3.23, 7.9, 17.45], [-1.61, 3.42, 17.45], [-1.61, 5.93, 18.24], [-3.23, 2.87, 19.5], [-3.23, 0.02, 19.86], [-1.61, 5.92, 21.11], [-3.23, 3.95, 21.9], [-1.61, 8.43, 21.9], [-1.61, 1.98, 22.69], [-3.25, 7.84, 23.97], [-3.26, 4.98, 24.33], [-1.6, 1.9, 25.44], [-3.27, 0.07, 26.38], [-1.62, 4.41, 26.34], [-1.6, 6.97, 27.03], [-3.2, 2.73, 27.87], [-0.0, 3.89, 6.84], [1.61, 8.83, 7.79], [-0.0, 6.88, 8.58], [-8.07, 2.43, 8.48], [1.61, 4.96, 9.4], [-0.0, 1.86, 10.53], [-0.0, 7.96, 10.94], [1.61, 4.85, 12.21], [0.0, 2.89, 13.0], [1.61, 7.37, 13.0], [-8.06, 0.92, 13.79], [0.0, 6.82, 15.05], [0.0, 3.97, 15.41], [-8.06, 0.9, 16.66], [0.0, 7.9, 17.45], [-8.06, 3.42, 17.45], [1.61, 5.93, 18.24], [0.0, 2.87, 19.5], [0.0, 0.02, 19.86], [1.61, 5.92, 21.11], [0.0, 3.95, 21.9], [1.61, 8.43, 21.9], [-8.06, 1.98, 22.69], [0.01, 7.86, 23.98], [0.04, 5.0, 24.37], [-8.08, 1.93, 25.49], [-9.69, 0.08, 26.39], [-8.07, 4.42, 26.5], [1.6, 7.09, 27.4], [-0.08, 2.95, 28.03], [2.0, 6.8, 49.14], [-4.31, 8.43, 49.03], [-6.36, 1.55, 48.41], [-4.33, 5.82, 48.65], [-6.49, 5.12, 48.47], [-3.43, 7.26, 47.95], [1.23, 4.06, 47.98], [-6.54, 8.36, 48.11], [-8.49, 1.59, 47.38], [-5.91, 3.26, 46.84], [-4.22, 7.62, 46.37], [-6.89, 6.14, 46.33], [-7.88, 3.94, 45.62], [-3.78, 4.32, 45.69], [-8.16, 0.59, 45.3], [-4.86, 2.78, 45.35], [0.47, 5.72, 45.03], [-5.05, 6.08, 44.87], [-6.06, 3.84, 44.24], [-8.71, 2.38, 43.99], [-7.09, 6.86, 43.7], [-4.48, 8.33, 43.4], [-6.57, 1.71, 42.74], [-4.33, 5.73, 42.7], [-6.47, 5.03, 42.38], [-3.25, 7.27, 42.38], [1.07, 4.34, 42.06], [-6.38, 8.35, 42.03], [-8.46, 1.74, 41.37], [-5.84, 3.21, 41.07], [-4.24, 7.69, 40.77], [-6.85, 6.22, 40.48], [-7.99, 3.87, 39.82], [-3.77, 4.34, 39.78], [-8.09, 0.55, 39.46], [-4.86, 2.79, 39.46], [0.51, 5.73, 39.14], [-4.95, 6.2, 39.1], [-6.09, 3.84, 38.44], [-8.71, 2.38, 38.15], [-7.09, 6.86, 37.85], [-4.48, 8.33, 37.56], [-6.57, 1.71, 36.9], [-4.33, 5.73, 36.86], [-6.47, 5.03, 36.54], [-3.25, 7.27, 36.54], [1.07, 4.34, 36.22], [-6.38, 8.35, 36.18], [-8.46, 1.74, 35.52], [-5.84, 3.21, 35.23], [-4.27, 7.68, 34.94], [-6.88, 6.21, 34.65], [-7.9, 3.97, 34.03], [-3.68, 4.28, 33.86], [-8.09, 0.5, 33.61], [-4.87, 2.79, 33.6], [0.54, 5.76, 33.21], [-5.03, 6.09, 33.35], [-6.04, 3.93, 32.63], [0.71, 2.43, 32.72], [-6.93, 6.98, 32.1], [-4.34, 8.52, 31.52], [-6.21, 1.64, 31.03], [-4.46, 5.99, 31.1], [-6.58, 5.4, 30.42], [-3.04, 7.26, 30.96], [1.13, 4.36, 30.67], [-6.19, 8.66, 30.12], [-8.3, 1.73, 30.16], [-5.66, 3.48, 29.82], [-4.46, 2.32, 49.14], [-1.09, 3.95, 49.03], [0.09, 6.03, 48.41], [-1.11, 1.34, 48.65], [-3.27, 0.64, 48.47], [-0.2, 2.78, 47.95], [-2.0, 8.54, 47.98], [-3.31, 3.87, 48.11], [-2.04, 6.07, 47.38], [0.54, 7.74, 46.84], [-0.99, 3.14, 46.37], [-3.66, 1.65, 46.33], [-1.43, 8.42, 45.62], [2.67, 8.8, 45.69], [-1.71, 5.07, 45.3], [1.59, 7.26, 45.35], [-5.98, 1.24, 45.03], [-1.83, 1.6, 44.87], [0.39, 8.32, 44.24], [-2.26, 6.86, 43.99], [-3.87, 2.37, 43.7], [-1.25, 3.84, 43.4], [-0.12, 6.2, 42.74], [-1.11, 1.24, 42.7], [-3.25, 0.55, 42.38], [-0.02, 2.79, 42.38], [-2.16, 8.82, 42.06], [-3.15, 3.87, 42.03], [-2.01, 6.22, 41.37], [0.61, 7.69, 41.07], [-1.01, 3.21, 40.77], [-3.62, 1.74, 40.48], [-1.54, 8.35, 39.82], [2.68, 8.82, 39.78], [-1.63, 5.03, 39.46], [1.59, 7.27, 39.46], [-5.95, 1.24, 39.14], [-1.73, 1.71, 39.1], [0.36, 8.33, 38.44], [-2.26, 6.86, 38.15], [-3.87, 2.37, 37.85], [-1.25, 3.84, 37.56], [-0.12, 6.2, 36.9], [-1.11, 1.24, 36.86], [-3.25, 0.55, 36.54], [-0.02, 2.79, 36.54], [-2.16, 8.82, 36.22], [-3.15, 3.87, 36.18], [-2.01, 6.22, 35.52], [0.61, 7.69, 35.23], [-1.07, 3.19, 34.97], [-3.65, 1.71, 34.63], [-1.43, 8.45, 34.03], [2.64, 8.88, 33.99], [-1.52, 4.98, 33.67], [1.62, 7.32, 33.57], [-5.99, 1.26, 33.32], [-1.82, 1.67, 33.21], [0.4, 8.34, 32.49], [-2.22, 6.87, 32.52], [-3.94, 2.24, 31.99], [-1.32, 3.91, 31.6], [-0.08, 6.17, 30.96], [-1.11, 1.37, 30.9], [-3.01, 0.38, 30.23], [0.17, 2.83, 31.02], [-1.95, 8.66, 30.37], [-3.43, 4.05, 30.63], [-2.18, 6.05, 29.88], [1.53, 7.34, 29.48]], "largest_force_eV_per_A": 0.027}, "notes_on_the_results": {"warnings": ["Alone, the slab of OsSb₂ has states deep in its gap, as a face that isn't fully reconstructed does. Its bare levels, the dipole and the work may therefore be far from a real surface's, and so may the line-up where the crystals hardly bond.", "The joined cell has next to no gap in r²SCAN, so the offsets depend on how the states there are filled.", "The joined cell has rearranged, moving an atom of Sb in OsSb₂ by 1.3 Å, and another search could end elsewhere."]}, "run_times": ["structure search with the learned potential PET-MAD and D3 (230 atoms): 850 s on 16 vCPUs (AMD EPYC).", "r²SCAN+rVV10 potentials and edges of a bulk crystal in our DFT code, 2 runs (6 to 20 atoms): 4 to 10 s each on 16 vCPUs (AMD EPYC, Intel Xeon).", "HSE06 band edges of a bulk crystal in our DFT code (6 atoms): 11 s on 16 vCPUs (AMD EPYC).", "HSE06 band edges of a bulk crystal in our DFT code (20 atoms): 14 s on 60 vCPUs (Intel Xeon).", "r²SCAN+rVV10 relaxation of a slab in our DFT code, 5 runs (90 to 230 atoms): 50 to 3,321 s each on 16 vCPUs (AMD EPYC, Intel Xeon).", "r²SCAN+rVV10 single point of a slab in our DFT code, 2 runs (230 atoms): 529 to 568 s each on 60 vCPUs (Intel Xeon).", "r²SCAN+rVV10 single point of a slab in our DFT code, 3 runs (90 to 140 atoms): 131 to 418 s each on 16 vCPUs (Intel Xeon)."]}